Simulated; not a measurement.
{"reaction": "TiCl4 + Si(CH3)(OSiH3)3 → Ti(CH3)Cl3 + SiCl(OSiH3)3", "site": "Si(CH3)(OSiH3)3 stands for a methyl. The surface is a low-k SiOCH.", "what": "Exchange. It breaks Ti–Cl and Si–C, and makes Ti–C and Si–Cl.", "about": "In area-selective deposition, unwanted growth often starts at a few sites or flaws of the surface that should stay bare. This is one first reaction at such a site, of a precursor, a fragment of one, an inhibitor, a co-reactant or a by-product. The second reactant is a small molecule that stands for one site of a surface, and its other groups only cap the bonds that would go on into the solid. It's free in the gas, so it lacks the solid's stiffness, crowding and neighbouring sites, and a cap that bends round and binds can set a value or a trend. Each molecule is taken as a monomer, though some dimerise, as many of Al's do. The entropies and rates are those of two free molecules, so they don't give a chance of sticking to a surface. The reaction was listed by rule, so the same pair may react faster in another way, and its molecules may never have been made. A complex may be held by a cap, and needn't be the lowest. Formulas show which atoms were joined at the start, and no multiple bonds.", "method": {"program": "PySCF 2.15.1, in Gaussian basis sets with density fitting. Elements beyond Kr have scalar-relativistic core potentials, and lighter ones no relativity.", "search": "The learned potential OrbMol-v2 searched each molecule's shapes, conformers and spins. It sought the path from random guesses with the bonds half made, and by drawing the free molecules together, and followed each saddle down on both sides. Isomers of one complex are taken to interconvert freely.", "structures": "The lowest few forms of each molecule and the lowest path's saddles were relaxed in ωB97X-D3(BJ), in def2-TZVP with def2-SVP on C and H. So were that path's intermediates, and the reactants' complex and the deepest one where the potential binds them by over 34 kJ/mol, in one whole spin. That functional also gave the harmonic vibrations (by finite differences), the dipoles, the Mayer bond orders and the Hirshfeld charges, whose free atoms are spherical, spin-restricted Hartree–Fock ones.", "energies": "Single points on those structures in def2-TZVPD, with no counterpoise correction. ωB97M-V is the main method, and each molecule has the spin that is lowest in it. Open shells are unrestricted, and so is a singlet saddle, pair's complex or molecule with a partly filled d shell, where ωB97X-D3(BJ) finds that lower. Those states were tested for stability only in that functional, from which the others start. The d⁰ molecules of Cr, Ru and Os were tested too, unless a doubt says otherwise, but are taken as open shells only where all four functionals prefer that by 8 kJ/mol or more, since exact exchange favours it. Other singlet molecules are restricted and untested. r²SCAN has no exact exchange, and usually puts barriers too low. Spin–orbit coupling is left out, but for the levels of free O, OH and halogen atoms, which are from separate first-order PBE0 runs in our DFT code.", "CCSD(T)": "On restricted Hartree–Fock orbitals with a frozen core, in def2-TZVPP, plus MP2's change on going to def2-QZVPP. It isn't extrapolated to a complete basis. Transition metals' outer s and p shells, and the d shells of Ga to Br and In to I, are correlated in these valence bases with no counterpoise correction, which overbinds their saddles and complexes (by up to 26 kJ/mol, or 39%, in a few tests in MP2).", "thermal_terms": "Ideal gases at 1 bar, of rigid rotors with unscaled harmonic vibrations, each in one conformer. The entropy of modes under about 100 cm⁻¹ is damped by Grimme's formula. All the methods share these terms.", "rates": "Transition-state theory from the free reactants over each saddle, with Eckart's tunnelling. That is in series with their meeting, as hard spheres 5 Å across, and with the products' parting, by detailed balance with such a meeting (or for a single product, with its falling apart at kT/h). They're forward rates, in the limit of high pressure, with any complex in a steady state. An error of 10 kJ/mol changes one eightfold at 300 °C. The shared entropies' error can be tenfold too, and isn't in the spread."}, "known_errors": ["Against measurements on small molecules, ωB97M-V missed three of our five marks. Its reaction enthalpies are off by 7 kJ/mol on average (8%) in 27 cases with no transition metal, which passed, and by 20 (24%) in 14 with one, which missed. Its 16 rates of abstraction are off threefold on average, which passed. Its 12 other rates are off twentyfold, and their changes between like cases by 106%, which missed. The worst are its only two of transition metals: Ti(NMe2)4 with NH3 is ten million times too slow, for no known reason, and Fe(CO)4 with H2, which changes spin, 20,000 times too fast. Its 20 activation energies are off by 7 kJ/mol (42%), which missed. In that order CCSD(T), which lacks that Ti case, is off by 6%, 16%, elevenfold, eightfold and 21%. Four more cases have no calculated rate. Nearly all the rates are of silanes and germanes, and none is of Mo, W, Ru, Rh or Ir, nor of an exchange between centres, a silylation, an addition to an oxo or a transfer of O.", "In 47 random cases with a rate, most of them small, a separate search from other random starts gave one over ten times higher in 1 (2%), by 300,000 times, and over ten times lower in 2.", "DFT refines only the potential's lowest saddle for a stage, unless that fails. ", "No site's model was checked against a measurement on a surface. So a small difference between two sites may be chance."], "molecules": {"TiCl4": {"spin": "singlet", "reacting_bonds": ["Ti–Cl 2.16 Å, order 1.20"], "dipole_D": 0.0, "symmetry_number": 12}, "Si(CH3)(OSiH3)3": {"spin": "singlet", "reacting_bonds": ["Si–C 1.84 Å, order 1.22"], "charges_e": ["Si +0.57"], "dipole_D": 0.15, "symmetry_number": 3}, "Ti(CH3)Cl3": {"spin": "singlet", "reacting_bonds": ["Ti–C 2.01 Å, order 1.20"], "dipole_D": 1.74, "symmetry_number": 3}, "SiCl(OSiH3)3": {"spin": "singlet", "reacting_bonds": ["Si–Cl 2.06 Å, order 1.12"], "charges_e": ["Si +0.57"], "dipole_D": 0.12, "symmetry_number": 3}}, "reaction_enthalpy_at_298_K_kJ_mol": {"ωB97M-V": 56.6, "PW6B95-D3(BJ)": 67.6, "PBE0-D3(BJ)": 66.4, "r²SCAN-D4": 71.7, "CCSD(T)": 63.5, "range": "15.1 kJ/mol, 23% of their mean size", "signs": "agree"}, "of_which_zero_point_kJ_mol": -5.8, "reaction_entropy_at_298_K_J_mol_K": 31.6, "ωB97M-V_reaction_free_energy_at_1_bar_kJ_mol": {"100 °C": 45.3, "200 °C": 42.9, "300 °C": 40.6, "400 °C": 38.3}, "paths": [{"whole_spin": "singlet", "tries": 176, "path": "The lowest found. A lower one may exist.", "stages": [{"saddle_between": "the reactants' complex and the products' complex, by descents on the potential, whose saddle is like this one", "imaginary_mode_cm-1": "94i", "enthalpy_over_the_free_reactants_at_298_K_kJ_mol": {"ωB97M-V": 156.5, "PW6B95-D3(BJ)": 142.4, "PBE0-D3(BJ)": 151.7, "r²SCAN-D4": 163.4, "range": "21.0 kJ/mol, 14% of their mean size", "signs": "agree"}, "of_which_zero_point_kJ_mol": 6.2, "entropy_at_298_K_J_mol_K": -219.4, "parting": ["Ti–Cl 2.69 Å, order 0.39", "Si–C 2.13 Å, order 0.66"], "forming": ["Ti–C 2.28 Å, order 0.62", "Si–Cl 2.15 Å, order 0.86"], "other_bonds_between_the_two": ["Ti–H 2.16 Å, order 0.14", "Ti–Si 2.75 Å, order 0.21", "Ti–O 2.10 Å, order 0.36"], "charge_on_the_first_reactants_atoms_e": 0.0, "structure_Å": "Ti 0.00 0.00 0.00; Cl 1.25 -1.52 0.92; Cl -1.60 1.37 -1.67; Cl -1.54 0.29 1.54; Cl 1.14 1.86 0.31; C -1.19 -1.47 -1.27; H -0.66 -2.39 -1.55; H -1.46 -1.58 -0.20; H -2.19 -1.46 -1.74; Si -0.44 -0.10 -2.71; O -0.92 -1.24 -3.78; Si -0.75 -1.19 -5.44; H -1.47 -0.03 -6.01; H 0.68 -1.15 -5.82; H -1.36 -2.44 -5.94; O 1.01 -0.16 -1.84; Si 2.51 0.47 -2.31; H 2.45 1.93 -2.51; H 2.87 -0.22 -3.56; H 3.44 0.11 -1.22; O 0.13 0.99 -3.85; Si -0.07 2.55 -4.33; H 0.35 3.49 -3.26; H -1.49 2.80 -4.67; H 0.78 2.74 -5.53"}]}], "rates": {"°C": [100, 200, 300, 400], "log10_rate_constant_cm3_per_molecule_and_s": {"ωB97M-V": [-39.7, -34.8, -31.6, -29.3], "PW6B95-D3(BJ)": [-37.7, -33.3, -30.3, -28.2], "PBE0-D3(BJ)": [-39.1, -34.3, -31.1, -28.9], "r²SCAN-D4": [-40.7, -35.6, -32.2, -29.8], "range": [3.0, 2.3, 1.9, 1.6]}, "ωB97M-V_log10_chance_per_collision": [-30.1, -25.2, -22.0, -19.7], "ωB97M-V_limited_at_300_°C_by": "a saddle", "ωB97M-V_tunnelling_factor_at_the_highest_saddle": [1.0, 1.0, 1.0, 1.0]}, "doubts": ["Some of these results are doubtful; see the notes after them."], "notes_on_the_results": {"doubts": ["The highest saddle is also held by another of the model's groups (Ti–O 2.10 Å, order 0.36). Unless that is a neighbouring group of the site itself, a surface may not offer it, so the saddle may lie too low."]}, "run_times": ["search over shapes, conformers and spins, with the learned potential OrbMol-v2, 4 runs (5 to 20 atoms): 18 to 109 s each on 4 vCPUs (AMD EPYC, Intel Xeon).", "ωB97X-D3(BJ) relaxations and vibrations, and single points in four functionals, in PySCF, 2 runs (5 to 8 atoms): 186 to 237 s each on 8 vCPUs (AMD EPYC).", "ωB97X-D3(BJ) relaxations and vibrations, and single points in four functionals, in PySCF, 2 runs (17 to 20 atoms): 697 to 846 s each on 16 vCPUs (AMD EPYC).", "search for a reaction's path, with the learned potential OrbMol-v2, 2 runs (25 atoms): 896 to 1,078 s each on 16 vCPUs (AMD EPYC).", "ωB97X-D3(BJ) saddle search and vibrations, and single points in four functionals, in PySCF (25 atoms): 3,926 s on 32 vCPUs (AMD EPYC).", "CCSD(T) in a triple-zeta basis, and MP2 in that and a quadruple-zeta one, in PySCF, 2 runs (5 to 8 atoms): 423 to 796 s each on 8 vCPUs (AMD EPYC).", "CCSD(T) in a triple-zeta basis, and MP2 in that and a quadruple-zeta one, in PySCF, 2 runs (17 to 20 atoms): 2,468 to 6,911 s each on 32 vCPUs (AMD EPYC)."]}